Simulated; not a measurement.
{"property": "nucleation of a metal on a surface: a small cluster, flat against heaped", "metal": "Cu", "atoms": 3, "substrate": "Ru(0001), with a quarter layer of O in hcp hollows (2×2)", "series": ["Cu clusters on Ru(0001), with a quarter layer of O in hcp hollows (2×2), by the number of atoms", "Clusters of 3 atoms on Ru(0001), with a quarter layer of O in hcp hollows (2×2), by the metal", "Clusters of 3 Cu atoms, by the substrate"], "slab": "The slab was cut from the bulk crystal, with 4 atomic layers. The lowest 2 are held at the bulk's places. Its cell has 68 atoms.", "method": "Plane-wave PAW DFT, with a dipole correction, a 3×3 k-mesh and 0.15 eV of Gaussian smearing, from which the energies are extrapolated to none. r²SCAN+rVV10 (cutoff 570 eV) chose the structures. RPBE (510 eV) and PBEsol (510 eV) relaxed those again wherever they give a value, with no wider search. All are on r²SCAN+rVV10's lattice. In the DFT code each final energy had a search for lower electronic states with collinear spins, which doesn't try every magnetic order. There is no spin–orbit, zero-point or thermal term, and no vibrations were calculated. The free atom is in each method's lowest state, which needn't be the real atom's.", "search": "The learned potentials PET-MAD-S v1.6.0 and PET-OMat-S v1.0.0 (with D3) and a third one relaxed 370 random, grown and altered starts, and any that split or came within 4.3 Å of its periodic image was dropped. r²SCAN+rVV10 at 450 eV on a 2×2 k-mesh shifted off Γ began to relax 20 of their low structures, and went on with 4, of which 3 had the full settings. A potential also chose some of the relaxations' steps, but every structure here ends on DFT's own forces (at most 0.06 eV/Å, or 0.08 in the other relaxed methods).", "definitions": "A cluster is heaped if an atom sits on top of others, or stands over 1.2 Å above one and clearly further from the slab, so an upright one counts. Any other is called flat, and can be tilted, puckered or even three-dimensional. Either may be a saddle. One under which a bond of the slab has parted counts apart, as reacted. Reactions, alloying and defects weren't searched for. But for their difference, the energies are of the lower of flat and heaped, and a positive binding is a gain.", "known_errors": "This method missed our own marks against measurements. In r²SCAN+rVV10, dimers' binding on metals had a median error of 47% (0.09 eV; always guessing the measured median gives 34%), too strong in 6 of 14, with the right sign in 10 of 11 changes over 0.1 eV. Lone atoms' binding, nearly all on metals, had a median error of 26% (0.53 eV; always guessing the measured median gives 15%), too strong in 21 of 26, with the right sign in 48 of 62 changes over 0.1 eV. Whether the flat cluster of six is the lower gave the observed wetting in 50 of 59 pairs, and wrongly said 'wets' in 9 and 'does not wet' in 0, while guessing that metals alone are wetted gets 50. No nitride, silica or passivated face was among these. A search of twice the effort from another seed, on 25 random pairs of this sort, ended over 0.1 eV lower for 8 of 129 structures and as much higher for 1 (by at most 1.2 eV, or 11% of that one's binding against free atoms). It found 6 forms that the first hadn't, and missed 3. With a denser mesh (and a metal one layer thicker) or a wider sheet, the binding per atom of 12 clusters of four against free atoms moved by at most 0.09 eV (2%). Heaped less flat moved by at most 0.11 eV (10% of its mean size), but for one case whose new search missed the lowest heap, by 2.0 eV.", "doubts": ["Some of these results are doubtful; see the notes after them."], "energies_eV": {"heaped less flat, for the whole cluster (positive if flat is lower)": {"r²SCAN+rVV10": 1.37, "RPBE": 0.64, "PBEsol": 1.23}, "binding per atom, against lone adatoms": {"r²SCAN+rVV10": 0.38, "RPBE": 0.16, "PBEsol": 0.29}, "binding of the last atom, against a lone adatom": {"r²SCAN+rVV10": 0.76, "RPBE": 0.36, "PBEsol": 0.6}, "energy per atom over the bulk metal": {"r²SCAN+rVV10": 0.6, "RPBE": 0.57, "PBEsol": 0.63}, "binding per atom, against free atoms": {"r²SCAN+rVV10": 3.54, "RPBE": 2.47, "PBEsol": 3.45}}, "agreement_on_the_sign": {"heaped less flat, for the whole cluster (positive if flat is lower)": "all 3 methods agree", "binding per atom, against lone adatoms": "all 3 methods agree"}, "structures_in_r²SCAN+rVV10": {"surface_cell_ang": [[10.79, 0.0], [-5.39, 9.34]], "flat": {"shape": "planar", "raised_atoms": 0, "distances_between_neighbours_ang": [2.36, 2.36, 2.36], "each_atom's_nearest_in_the_slab_ang": ["O 1.96", "O 1.96", "O 1.96"], "heights_over_the_clean_slab's_highest_atom_but_H_ang": [0.95, 0.95, 0.95], "largest_move_of_a_slab_atom_but_H_ang": 0.11, "bader_charge_e": 0.85, "atoms'_Hirshfeld_moments_muB": [0.0, 0.0, 0.0], "moment_of_the_cell_muB": 0.0, "work_function_eV": 4.51, "binding_within_the_cluster_lifted_off_and_frozen_eV": 3.89, "binding_of_that_frozen_cluster_to_the_slab_eV": 6.73, "distance_to_its_periodic_image_ang": 8.4, "atoms_from_its_middle_ang": ["Cu 0.00 1.36 0.00", "Cu -1.18 -0.68 0.00", "Cu 1.18 -0.68 0.00"], "nearest_slab_atoms_ang": ["O 2.71 -1.57 -0.84", "O -2.72 -1.57 -0.84", "O 0.00 3.13 -0.84", "Ru 0.00 0.00 -2.18", "Ru 1.44 2.31 -2.08", "Ru -1.28 -2.40 -2.08", "Ru 1.28 -2.40 -2.08", "Ru -2.71 0.09 -2.08", "Ru -1.44 2.30 -2.08", "Ru 2.72 0.09 -2.08"]}, "heaped": {"shape": "planar", "raised_atoms": 1, "distances_between_neighbours_ang": [2.29, 2.3, 2.51], "each_atom's_nearest_in_the_slab_ang": ["O 2.00", "Ru 2.48, Ru 2.61, Ru 2.62", "Ru 4.09"], "heights_over_the_clean_slab's_highest_atom_but_H_ang": [0.94, 0.87, 2.82], "largest_move_of_a_slab_atom_but_H_ang": 0.13, "bader_charge_e": 0.47, "atoms'_Hirshfeld_moments_muB": [0.0, 0.0, 0.0], "moment_of_the_cell_muB": 0.0, "work_function_eV": 4.43, "binding_within_the_cluster_lifted_off_and_frozen_eV": 3.94, "binding_of_that_frozen_cluster_to_the_slab_eV": 5.31, "distance_to_its_periodic_image_ang": 8.7, "atoms_from_its_middle_ang": ["Cu 1.12 -0.59 -0.60", "Cu -1.05 0.67 -0.68", "Cu -0.08 -0.08 1.28"], "nearest_slab_atoms_ang": ["O 2.70 -1.51 -1.42", "Ru 0.04 0.02 -2.81", "Ru -1.39 2.33 -2.65", "Ru -2.67 0.11 -2.65", "Ru 2.72 0.12 -2.68", "Ru 1.30 -2.35 -2.68", "O 0.05 3.20 -1.53", "O -2.70 -1.57 -1.54"]}}, "lone_adatom": {"binding_against_the_free_atom_eV": {"r²SCAN+rVV10": 3.16, "RPBE": 2.31, "PBEsol": 3.16}, "in_r²SCAN+rVV10": {"each_atom's_nearest_in_the_slab_ang": ["Ru 2.50, Ru 2.50, Ru 2.51"], "heights_over_the_clean_slab's_highest_atom_but_H_ang": [0.88], "largest_move_of_a_slab_atom_but_H_ang": 0.05, "bader_charge_e": 0.19, "atoms'_Hirshfeld_moments_muB": [0.0], "moment_of_the_cell_muB": 0.0, "work_function_eV": 4.73}}, "free_atom's_unpaired_electrons": {"r²SCAN+rVV10": 1.0, "RPBE": 1.0, "PBEsol": 1.0}, "bulk_metal_cohesive_energy_eV": {"r²SCAN+rVV10": 4.14, "RPBE": 3.04, "PBEsol": 4.08}, "clean_slab_in_r²SCAN+rVV10": {"work_function_eV": 5.3}, "other_runs": "Those of the lone adatom, the clean slab and the other references are in this pair's record of two atoms, and each smaller cluster's in its own.", "notes_on_the_results": {"doubts": ["The clean slab is magnetic in r²SCAN+rVV10, which may be an artefact, and the energies there include whatever of that magnetism the metal quenches."]}, "run_times": ["relaxations with a learned potential, and not DFT, 4 runs (71 atoms): 1 to 13 s each on one shared H100.", "search for a cluster's structures on the learned potential PET-MAD-S v1.6.0 (71 atoms): 343 s on 8 vCPUs (AMD EPYC).", "search for a cluster's structures on the learned potential PET-OMat-S v1.0.0 (71 atoms): 324 s on 8 vCPUs (AMD EPYC).", "r²SCAN+rVV10 points of a first look at a cluster, in the DFT code, 8 runs (71 atoms): 106 to 178 s each on 8 vCPUs (AMD EPYC, Intel Xeon).", "r²SCAN+rVV10 points of a first look at a cluster (first steps chosen on PET-MAD-S v1.6.0, corrected to them), in the DFT code, 6 runs (71 atoms): 79 to 178 s each on 8 vCPUs (AMD EPYC, Intel Xeon).", "r²SCAN+rVV10 points of a first look at a cluster (first steps chosen on PET-OMat-S v1.0.0, corrected to them), in the DFT code, 6 runs (71 atoms): 133 to 286 s each on 8 vCPUs (AMD EPYC, Intel Xeon).", "r²SCAN+rVV10 points that relax a cluster, with the search for lower states (first steps chosen on PET-MAD-S v1.6.0, corrected to them), in the DFT code (71 atoms): 1,666 s on 16 vCPUs (AMD EPYC).", "r²SCAN+rVV10 points that relax a cluster, with the search for lower states (first steps chosen on PET-OMat-S v1.0.0, corrected to them), in the DFT code (71 atoms): 1,678 s on 16 vCPUs (AMD EPYC).", "r²SCAN+rVV10 points that relax a cluster, with the search for lower states, in the DFT code (71 atoms): 1,791 s on 16 vCPUs (AMD EPYC).", "RPBE points that relax a cluster, with the search for lower states (first steps chosen on PET-MAD-S v1.6.0, corrected to them), in the DFT code (71 atoms): 351 s on 16 vCPUs (AMD EPYC).", "PBEsol points that relax a cluster, with the search for lower states (first steps chosen on PET-MAD-S v1.6.0, corrected to them), in the DFT code (71 atoms): 290 s on 16 vCPUs (AMD EPYC).", "r²SCAN+rVV10 single points of a cluster lifted off its slab, with the search for lower states, in the DFT code, 2 runs (3 atoms): 125 to 258 s each on 8 vCPUs (Intel Xeon).", "RPBE points that relax a cluster, with the search for lower states, in the DFT code (71 atoms): 345 s on 16 vCPUs (AMD EPYC).", "PBEsol points that relax a cluster, with the search for lower states, in the DFT code (71 atoms): 432 s on 16 vCPUs (Intel Xeon)."]}